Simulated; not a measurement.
{"formula": "BaZn2F7", "space_group": "P2_1/c", "property": "band gap", "method": {"name": "HSE06, without phonons or spin–orbit coupling", "program": "dft", "known_error": "We have no test on such magnets, and in our tests on 44 magnetic insulators of 3d metals HSE06 missed the measured gap by 0.7 eV on average."}, "notes": ["The least direct gap is taken within one spin.", "HSE06's band edges were sought on its k-mesh, at points where the ground state's bands lie at or near their edges, and where its own levels pointed to a narrower gap. So a place that symmetry doesn't fix is usually taken from those bands, and is only rough.", "Coordinates of k are in the reciprocal axes of the conventional cell.", "The remaining notes are on the crystal's structure and ground state.", "Without a U, r²SCAN can turn an insulating oxide or halide with moments into a metal.", "r²SCAN can give a metal moments that are too large, or that the real one lacks, and can choose the wrong order."], "structure": {"cell": {"a": 5.371, "b": 10.964, "c": 8.955, "beta": 95.44}, "sites": [["Ba", "4e", 0.2256, 0.1669, 0.0402], ["Zn", "4e", 0.176, 0.5681, 0.1188], ["Zn", "4e", 0.3079, 0.6192, 0.7398], ["F", "4e", 0.0101, 0.5168, 0.7253], ["F", "4e", 0.0942, 0.7268, 0.2073], ["F", "4e", 0.1497, 0.0891, 0.504], ["F", "4e", 0.2829, 0.5885, 0.5261], ["F", "4e", 0.3274, 0.6509, 0.9511], ["F", "4e", 0.3973, 0.2103, 0.7777], ["F", "4e", 0.4855, 0.5367, 0.2351]], "relaxed_in": "r²SCAN", "starting_structure": "a guess, made by putting other elements into another crystal's structure, and relaxing or resizing it with learned potentials"}, "values": {"band_gap_eV": 0.21, "gap_type": "indirect, but nearly direct", "valence_top_at": "Γ", "conduction_bottom_at": "near k = (0.35, 0, −0.55)", "least_direct_gap_eV": 0.23, "least_direct_gap_at": "near k = (0.29, 0, −0.44)", "sizes_of_the_largest_moments_within_atomic_spheres_μB": {"Zn": 0.24, "F": 0.18}}, "ground_state": {"method": "r²SCAN", "program": "dft", "energy_above_hull_meV_per_atom": 0, "band_gap_eV": 0.0, "magnetic_order": "ferromagnetic"}, "notes_on_the_results": {"notes": ["Both edges belong to the minority spin.", "The remaining notes are on the crystal's structure and ground state.", "The ground state's Fermi level lies about 0.3 eV below a gap of about 6.0 eV, with 4 holes between them for every 40 atoms."]}, "run_times": {"this_property": ["HSE06 single point with band energies, 2 runs (40 atoms, 45 k-points, spin-polarised): 2.5 min (bands at 14 k-points) and 2.6 min (bands at 13 k-points) on 32 vCPUs (AMD EPYC)."]}}